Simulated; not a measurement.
{"subject": "Diffusion of Ga along the Σ5 (210)[001] symmetric tilt boundary of Cu (fcc)", "series": ["Solutes and the host's own atoms diffusing along the Σ5 (210)[001] symmetric tilt boundary of Cu (fcc), in which the moving element changes", "Diffusion of Ga along grain boundaries of Cu (fcc), in which the boundary changes", "Diffusion of Ga along the Σ5 (210)[001] symmetric tilt boundary of metals, in which the host changes"], "method": "Plane-wave PAW r²SCAN, at a cutoff of 450 eV, with no spin–orbit coupling, zero-point energy, tunnelling or entropy. The periodic cell has 180 sites and one defect, 8.8 Å from its images. Its size is fixed, as are the atoms at its second boundary, 12.3 Å away. The perfect crystal's cell has 108 sites, and meshes that are about as dense. A learned potential proposed the defect's forms and the hops between them, some of several atoms at once, within about 4.5 Å of the boundary. An optimiser of ours then relaxed on r²SCAN's forces the forms that might be lowest, and the forms and saddles of the lowest routes, aiming at 0.03 eV/Å, on 4 k-points and with a Gaussian smearing of 0.25 eV. Those runs had no spin. Hops in which atoms pass from site to site in a ring round the cell were left out. Each relaxed hop was traced from end to end, in steps that move no atom by more than about 1 Å, so a short one may have no points but its ends and its top. No frequencies were calculated. Each energy is a single point on 27 k-points, with a search for lower electronic states, extrapolated from a smearing of 0.15 eV. There the program solves a few k-points and interpolates to the rest, and the search's trials take a coarser mesh. The other methods are such single points on r²SCAN's deciding structures, on 27 k-points, scaled to their own volume of Cu: PBEsol (360 eV, lengths × 0.9964) and RPBE (360 eV, lengths × 1.0269). Lengths, charges and moments are r²SCAN's. A route is a chain of hops that carries Ga on without end, at least partly along the named direction, and its migration barrier is its highest point over that defect's lowest form. A guest and its vacancy or extra atom travel together, within about half the cell's width, so routes on which they part are left out. Each activation energy counts from the lowest state in its own cell, so where the boundary binds the mover it can have a higher one than the crystal and still carry more. An activation energy adds the cost of forming that defect from the lowest state of Ga in the same cell, with the host's atoms taken from or given to the perfect crystal.", "known_errors": "In random cases without a gap, a second search, twice as hard and on another potential, changed the easiest direction's value by 0.03 eV on average (2% of the mean value), and by over 0.1 eV in 4 of 32, and the other direction's by 0.02 eV on average (1% of the mean value), and by over 0.1 eV in 3 of 32. In tests, mostly of metals' grain boundaries, a new search in a cell of about twice the area changed the easiest direction's value by 0.15 eV on average (8% of the mean value), and by over 0.1 eV in 7 of 12, and the other direction's by 0.13 eV on average (6% of the mean value), and by over 0.1 eV in 3 of 11. One ordered boundary or interface at 0 K isn't a real one, which is more disordered and has many routes.", "lab_check": "This sort missed its lab check, of activation energies in metals. Differences between guests in one metal were off by 0.41 eV, or 148% of their measured size. Differences between metals' self-diffusion were off by 0.50 eV, or 54% of their measured size. Most guests' measurements are of the triple product, which includes segregation, and were compared with the route's top over the guest in the perfect crystal. The median of three of our higher-energy boundaries stood for a polycrystal. Each was taken in its easiest direction, though a real polycrystal needs the harder ones too.", "clean_boundary": {"method": "r²SCAN", "crystal": "fcc", "sigma": 5, "disorientation_deg": 36.87, "energy_J_m2": 0.999, "excess_volume_A": 0.35, "work_of_separation_J_m2": 2.86, "roomiest_hole_radius_A": 2.02, "roomiest_hole_radius_in_the_bulk_A": 1.79, "repeat_in_coincidence_cells": 1, "found_by": "A search of 1,082 trials on interatomic potentials, ranked by the learned PET-MAD, varied the grains' slide, the boundary's number of atoms and its repeat, at the crystal's composition. r²SCAN relaxed the lowest candidates, and this is the lowest of those that ended soundly, or the simplest that ties with it."}, "in_the_perfect_crystal": [{"defect": "Ga on a site", "searched": {"PET-MAD": {"starts": 5, "forms": 1}, "r²SCAN": {"forms": 1}}, "forms": [{"form": "A", "Ga": {"neighbours_A": {"Cu": [2.55, 2.55, 2.55, 2.55, 2.55, 2.55, 2.55, 2.55, 2.55, 2.55, 2.55, 2.55]}, "next_atom_beyond_those_A": 3.59, "Voronoi_volume_A3": 11.7, "from_the_nearest_Cu_site_A": 0.0, "Bader_charge_e": 0.27}, "over_the_lowest_form_eV": {"r²SCAN": 0.0}}], "lowest_form_over_the_lowest_state_of_Ga_here_eV": {"r²SCAN": 0.0, "PBEsol": 0.0, "RPBE": 0.0}}, {"defect": "Ga in place of Cu, with one Cu vacancy", "searched": {"PET-MAD": {"starts": 20, "forms": 8, "paths": 22}, "r²SCAN": {"forms": 4, "paths": 2, "further_tops_looked_at": 4}}, "forms": [{"form": "A", "Ga": {"neighbours_A": {"Cu": [2.5, 2.5, 2.5, 2.5, 2.54, 2.54, 2.58, 2.58, 2.58, 2.58, 2.61]}, "next_atom_beyond_those_A": 3.5, "Voronoi_volume_A3": 12.6, "from_the_nearest_Cu_site_A": 0.08, "Bader_charge_e": 0.27}, "emptiest_Cu_site_before_it_was_emptied": {"neighbours_A": {"Cu": [2.53, 2.53, 2.53, 2.53, 2.53, 2.53, 2.53, 2.53, 2.53, 2.53, 2.53, 2.53]}, "next_atom_beyond_those_A": 3.58, "Voronoi_volume_A3": 11.4}, "nearest_atom_to_that_site_now_A": 2.45, "Ga_to_that_A": 2.45, "over_the_lowest_form_eV": {"r²SCAN": 0.0}}, {"form": "B", "Ga": {"neighbours_A": {"Cu": [2.54, 2.55, 2.55, 2.55, 2.55, 2.55, 2.55, 2.55, 2.55, 2.55, 2.56, 2.56]}, "next_atom_beyond_those_A": 3.57, "Voronoi_volume_A3": 11.7, "from_the_nearest_Cu_site_A": 0.02, "Bader_charge_e": 0.27}, "emptiest_Cu_site_before_it_was_emptied": {"neighbours_A": {"Cu": [2.53, 2.53, 2.53, 2.53, 2.53, 2.53, 2.53, 2.53, 2.53, 2.53, 2.53, 2.53]}, "next_atom_beyond_those_A": 3.58, "Voronoi_volume_A3": 11.4}, "nearest_atom_to_that_site_now_A": 2.48, "Ga_to_that_A": 4.37, "over_the_lowest_form_eV": {"r²SCAN": 0.13}}], "lowest_form_over_the_lowest_state_of_Ga_here_eV": {"r²SCAN": 1.04, "PBEsol": 1.13, "RPBE": 0.9}, "main_hops": [{"hop": 1, "between_forms": ["A", "A"], "atoms_that_move_A": [["Ga", 2.37]], "Ga_at_the_top": {"neighbours_A": {"Cu": [2.34, 2.34, 2.34, 2.34, 2.74, 2.74, 2.75, 2.75]}, "next_atom_beyond_those_A": 3.32, "Voronoi_volume_A3": 14.6, "Bader_charge_e": 0.36}, "top_over_its_two_ends_eV": {"r²SCAN": [0.57, 0.57]}, "top_over_the_lowest_form_eV": {"r²SCAN": 0.57}}, {"hop": 2, "between_forms": ["A", "B"], "atoms_that_move_A": [["Cu", 2.46]], "Cu_at_the_top": {"neighbours_A": {"Cu": [2.33, 2.34, 2.34, 2.34, 2.71, 2.72, 2.72, 2.74]}, "next_atom_beyond_those_A": 3.26, "Voronoi_volume_A3": 14.4, "Bader_charge_e": 0.08}, "top_over_its_two_ends_eV": {"r²SCAN": [0.83, 0.71]}, "top_over_the_lowest_form_eV": {"r²SCAN": 0.83}}], "lowest_route_in_any_direction": {"hops_in_a_repeat": 7, "repeat_A": 2.53, "highest_hop": 2, "migration_barrier_eV": {"r²SCAN": 0.83, "PBEsol": 0.84, "RPBE": 0.71}}}, {"defect": "Ga as an interstitial, or on a site beside an interstitial Cu atom", "not_calculated": "The learned potential put this defect's forms, and any routes that it found, over 1 eV above another's."}], "at_the_boundary": [{"defect": "Ga on a site", "searched": {"PET-MAD": {"starts": 22, "forms": 6}, "r²SCAN": {"forms": 4}}, "forms": [{"form": "A", "Ga": {"height_A": 0.0, "neighbours_A": {"Cu": [2.62, 2.62, 2.63, 2.63, 2.63, 2.64, 2.64, 2.64, 2.68, 2.68, 2.7, 2.71]}, "next_atom_beyond_those_A": 3.56, "Voronoi_volume_A3": 13.6, "from_the_nearest_Cu_site_A": 0.02, "Bader_charge_e": 0.26}, "over_the_lowest_form_eV": {"r²SCAN": 0.0}}], "lowest_form_over_the_lowest_state_of_Ga_here_eV": {"r²SCAN": 0.0, "PBEsol": 0.0, "RPBE": 0.0}}, {"defect": "Ga in place of Cu, with one Cu vacancy", "searched": {"PET-MAD": {"starts": 219, "forms": 200, "paths": 244}, "r²SCAN": {"forms": 15, "paths": 12, "further_tops_looked_at": 42}}, "forms": [{"form": "A", "Ga": {"height_A": 0.34, "neighbours_A": {"Cu": [2.55, 2.55, 2.6, 2.62, 2.63, 2.68, 2.87, 2.88, 2.88, 2.89, 3.01, 3.08]}, "next_atom_beyond_those_A": 3.45, "Voronoi_volume_A3": 15.1, "from_the_nearest_Cu_site_A": 0.79, "Bader_charge_e": 0.25}, "emptiest_Cu_site_before_it_was_emptied": {"height_A": 1.13, "neighbours_A": {"Cu": [2.27, 2.4, 2.44, 2.44, 2.45, 2.45, 2.47, 2.62, 2.62, 2.7]}, "next_atom_beyond_those_A": 3.44, "Voronoi_volume_A3": 11.8}, "nearest_atom_to_that_site_now_A": 1.48, "Ga_to_that_A": 1.48, "over_the_lowest_form_eV": {"r²SCAN": 0.0}}, {"form": "B", "Ga": {"height_A": 0.03, "neighbours_A": {"Cu": [2.56, 2.56, 2.57, 2.58, 2.58, 2.58, 2.59, 2.62, 2.64, 2.68, 2.71]}, "next_atom_beyond_those_A": 3.4, "Voronoi_volume_A3": 13.3, "from_the_nearest_Cu_site_A": 0.08, "Bader_charge_e": 0.21}, "emptiest_Cu_site_before_it_was_emptied": {"height_A": 1.13, "neighbours_A": {"Cu": [2.27, 2.4, 2.44, 2.44, 2.45, 2.45, 2.47, 2.62, 2.62, 2.7]}, "next_atom_beyond_those_A": 3.44, "Voronoi_volume_A3": 11.8}, "nearest_atom_to_that_site_now_A": 1.69, "Ga_to_that_A": 2.67, "over_the_lowest_form_eV": {"r²SCAN": 0.07}}, {"form": "C", "Ga": {"height_A": 0.03, "neighbours_A": {"Cu": [2.56, 2.57, 2.58, 2.58, 2.59, 2.59, 2.59, 2.6, 2.64, 2.66, 2.72]}, "next_atom_beyond_those_A": 3.37, "Voronoi_volume_A3": 13.3, "from_the_nearest_Cu_site_A": 0.05, "Bader_charge_e": 0.21}, "emptiest_Cu_site_before_it_was_emptied": {"height_A": 1.13, "neighbours_A": {"Cu": [2.27, 2.4, 2.44, 2.44, 2.45, 2.45, 2.47, 2.62, 2.62, 2.7]}, "next_atom_beyond_those_A": 3.44, "Voronoi_volume_A3": 11.8}, "nearest_atom_to_that_site_now_A": 1.69, "Ga_to_that_A": 2.65, "over_the_lowest_form_eV": {"r²SCAN": 0.07}}, {"form": "D", "Ga": {"height_A": 1.29, "neighbours_A": {"Cu": [2.47, 2.47, 2.55, 2.59, 2.59, 2.65, 2.66, 2.79, 2.89, 2.96, 2.99, 3.0]}, "next_atom_beyond_those_A": 3.23, "Voronoi_volume_A3": 14.1, "from_the_nearest_Cu_site_A": 0.51, "Bader_charge_e": 0.29}, "emptiest_Cu_site_before_it_was_emptied": {"height_A": 1.13, "neighbours_A": {"Cu": [2.27, 2.4, 2.44, 2.44, 2.45, 2.45, 2.47, 2.62, 2.62, 2.7]}, "next_atom_beyond_those_A": 3.44, "Voronoi_volume_A3": 11.8}, "nearest_atom_to_that_site_now_A": 1.75, "Ga_to_that_A": 2.05, "over_the_lowest_form_eV": {"r²SCAN": 0.11}}, {"form": "E", "Ga": {"height_A": 1.26, "neighbours_A": {"Cu": [2.47, 2.47, 2.54, 2.59, 2.6, 2.67, 2.68, 2.76, 2.86, 3.01, 3.02, 3.04]}, "next_atom_beyond_those_A": 3.16, "Voronoi_volume_A3": 14.1, "from_the_nearest_Cu_site_A": 0.56, "Bader_charge_e": 0.29}, "emptiest_Cu_site_before_it_was_emptied": {"height_A": 1.13, "neighbours_A": {"Cu": [2.27, 2.4, 2.44, 2.44, 2.45, 2.45, 2.47, 2.62, 2.62, 2.7]}, "next_atom_beyond_those_A": 3.44, "Voronoi_volume_A3": 11.8}, "nearest_atom_to_that_site_now_A": 1.76, "Ga_to_that_A": 2.01, "over_the_lowest_form_eV": {"r²SCAN": 0.11}}, {"form": "F", "Ga": {"height_A": 1.1, "neighbours_A": {"Cu": [2.28, 2.42, 2.47, 2.47, 2.49, 2.49, 2.49, 2.64, 2.65, 2.66]}, "next_atom_beyond_those_A": 3.46, "Voronoi_volume_A3": 12.2, "from_the_nearest_Cu_site_A": 0.03, "Bader_charge_e": 0.23}, "emptiest_Cu_site_before_it_was_emptied": {"height_A": 1.13, "neighbours_A": {"Cu": [2.27, 2.4, 2.44, 2.44, 2.45, 2.45, 2.47, 2.62, 2.62, 2.7]}, "next_atom_beyond_those_A": 3.44, "Voronoi_volume_A3": 11.8}, "nearest_atom_to_that_site_now_A": 1.65, "Ga_to_that_A": 4.91, "over_the_lowest_form_eV": {"r²SCAN": 0.14}}, {"form": "G", "Ga": {"height_A": 1.64, "neighbours_A": {"Cu": [2.45, 2.47, 2.5, 2.53, 2.57, 2.6, 2.61, 2.63, 2.64, 2.64, 2.66]}, "next_atom_beyond_those_A": 3.37, "Voronoi_volume_A3": 12.8, "from_the_nearest_Cu_site_A": 0.06, "Bader_charge_e": 0.3}, "emptiest_Cu_site_before_it_was_emptied": {"height_A": 1.13, "neighbours_A": {"Cu": [2.27, 2.4, 2.44, 2.44, 2.45, 2.45, 2.47, 2.62, 2.62, 2.7]}, "next_atom_beyond_those_A": 3.44, "Voronoi_volume_A3": 11.8}, "nearest_atom_to_that_site_now_A": 1.67, "Ga_to_that_A": 4.38, "over_the_lowest_form_eV": {"r²SCAN": 0.24}}, {"form": "H", "Ga": {"height_A": 1.62, "neighbours_A": {"Cu": [2.47, 2.48, 2.49, 2.54, 2.58, 2.6, 2.6, 2.61, 2.65, 2.66, 2.67]}, "next_atom_beyond_those_A": 3.31, "Voronoi_volume_A3": 12.8, "from_the_nearest_Cu_site_A": 0.08, "Bader_charge_e": 0.3}, "emptiest_Cu_site_before_it_was_emptied": {"height_A": 1.13, "neighbours_A": {"Cu": [2.27, 2.4, 2.44, 2.44, 2.45, 2.45, 2.47, 2.62, 2.62, 2.7]}, "next_atom_beyond_those_A": 3.44, "Voronoi_volume_A3": 11.8}, "nearest_atom_to_that_site_now_A": 1.66, "Ga_to_that_A": 4.38, "over_the_lowest_form_eV": {"r²SCAN": 0.25}}, {"form": "I", "Ga": {"height_A": 1.14, "neighbours_A": {"Cu": [2.3, 2.37, 2.46, 2.47, 2.48, 2.54, 2.55, 2.55, 2.67, 2.83]}, "next_atom_beyond_those_A": 3.33, "Voronoi_volume_A3": 12.1, "from_the_nearest_Cu_site_A": 0.14, "Bader_charge_e": 0.21}, "emptiest_Cu_site_before_it_was_emptied": {"height_A": 1.67, "neighbours_A": {"Cu": [2.45, 2.45, 2.47, 2.53, 2.53, 2.59, 2.6, 2.6, 2.6, 2.61, 2.61]}, "next_atom_beyond_those_A": 3.34, "Voronoi_volume_A3": 12.5}, "nearest_atom_to_that_site_now_A": 1.25, "Ga_to_that_A": 4.47, "host_atoms_well_off_their_sites": 4, "over_the_lowest_form_eV": {"r²SCAN": 0.39}}, {"form": "J", "Ga": {"height_A": 1.24, "neighbours_A": {"Cu": [2.52, 2.54, 2.54, 2.55, 2.61, 2.66, 2.72, 2.75, 2.76, 2.91, 2.99, 3.08, 3.09, 3.1, 3.12]}, "next_atom_beyond_those_A": 3.35, "Voronoi_volume_A3": 13.8, "from_the_nearest_Cu_site_A": 0.55, "Bader_charge_e": 0.32}, "emptiest_Cu_site_before_it_was_emptied": {"height_A": 1.67, "neighbours_A": {"Cu": [2.45, 2.45, 2.47, 2.53, 2.53, 2.59, 2.6, 2.6, 2.6, 2.61, 2.61]}, "next_atom_beyond_those_A": 3.34, "Voronoi_volume_A3": 12.5}, "nearest_atom_to_that_site_now_A": 1.27, "Ga_to_that_A": 3.77, "host_atoms_well_off_their_sites": 5, "over_the_lowest_form_eV": {"r²SCAN": 0.45}}], "lowest_form_over_the_lowest_state_of_Ga_here_eV": {"r²SCAN": 0.33, "PBEsol": 0.28, "RPBE": 0.23}, "main_hops": [{"hop": 1, "between_forms": ["F", "E"], "atoms_that_move_A": [["Cu", 2.24], ["Ga", 2.01], ["Cu", 1.65]], "Ga_at_the_top": {"height_A": 1.16, "neighbours_A": {"Cu": [2.31, 2.37, 2.44, 2.55, 2.56, 2.59, 2.63, 2.77, 2.79, 2.87]}, "next_atom_beyond_those_A": 3.13, "Voronoi_volume_A3": 13.0, "Bader_charge_e": 0.26}, "top_over_its_two_ends_eV": {"r²SCAN": [0.29, 0.32]}, "top_over_the_lowest_form_eV": {"r²SCAN": 0.43}}, {"hop": 2, "between_forms": ["one that isn't listed", "G"], "atoms_that_move_A": [["Cu", 1.43], ["Cu", 1.12], ["Cu", 0.91], ["Cu", 0.86]], "Cu_at_the_top": {"height_A": 1.16, "neighbours_A": {"Cu": [2.37, 2.41, 2.42, 2.44, 2.49, 2.49, 2.67, 2.69, 2.76, 2.95]}, "next_atom_beyond_those_A": 3.31, "Voronoi_volume_A3": 13.1, "Bader_charge_e": 0.02}, "top_over_the_lowest_form_eV": {"r²SCAN": 0.45}}, {"hop": 3, "between_forms": ["I", "D"], "atoms_that_move_A": [["Ga", 2.03], ["Cu", 1.63], ["Cu", 1.31], ["Cu", 0.89], ["Cu", 0.82]], "Ga_at_the_top": {"height_A": 1.15, "neighbours_A": {"Cu": [2.3, 2.37, 2.44, 2.47, 2.49, 2.54, 2.55, 2.58, 2.7, 2.85]}, "next_atom_beyond_those_A": 3.33, "Voronoi_volume_A3": 12.2, "Bader_charge_e": 0.22}, "top_over_its_two_ends_eV": {"r²SCAN": [0.06, 0.34]}, "top_over_the_lowest_form_eV": {"r²SCAN": 0.45}}, {"hop": 4, "between_forms": ["J", "D"], "atoms_that_move_A": [["Cu", 1.52], ["Cu", 1.16], ["Cu", 0.91], ["Cu", 0.89]], "Cu_at_the_top": {"height_A": 1.17, "neighbours_A": {"Cu": [2.36, 2.4, 2.46, 2.47, 2.47, 2.53, 2.62, 2.83], "Ga": [2.69]}, "next_atom_beyond_those_A": 2.98, "Voronoi_volume_A3": 13.1, "Bader_charge_e": 0.0}, "top_over_its_two_ends_eV": {"r²SCAN": [0.04, 0.38]}, "top_over_the_lowest_form_eV": {"r²SCAN": 0.48}}, {"hop": 5, "between_forms": ["D", "H"], "atoms_that_move_A": [["Cu", 2.4], ["Cu", 2.24]], "Cu_at_the_top": {"height_A": 1.27, "neighbours_A": {"Cu": [2.33, 2.35, 2.39, 2.41, 2.43, 2.45, 2.56, 2.64, 2.87], "Ga": [2.78]}, "next_atom_beyond_those_A": 3.01, "Voronoi_volume_A3": 11.8, "Bader_charge_e": -0.06}, "top_over_its_two_ends_eV": {"r²SCAN": [0.38, 0.24]}, "top_over_the_lowest_form_eV": {"r²SCAN": 0.49}}, {"hop": 6, "between_forms": ["F", "one that isn't listed"], "atoms_that_move_A": [["Cu", 2.25], ["Cu", 2.25]], "Cu_at_the_top": {"height_A": 1.17, "neighbours_A": {"Cu": [2.29, 2.34, 2.42, 2.46, 2.48, 2.53, 2.59, 2.68, 2.85]}, "next_atom_beyond_those_A": 2.92, "Voronoi_volume_A3": 12.5, "Bader_charge_e": -0.01}, "top_over_the_lowest_form_eV": {"r²SCAN": 0.5}}, {"hop": 7, "between_forms": ["E", "H"], "atoms_that_move_A": [["Cu", 2.4], ["Cu", 2.23]], "Cu_at_the_top": {"height_A": 1.27, "neighbours_A": {"Cu": [2.32, 2.37, 2.38, 2.42, 2.44, 2.45, 2.58, 2.68, 2.87, 3.0, 3.04], "Ga": [2.64]}, "next_atom_beyond_those_A": 3.61, "Voronoi_volume_A3": 11.8, "Bader_charge_e": -0.05}, "top_over_its_two_ends_eV": {"r²SCAN": [0.4, 0.26]}, "top_over_the_lowest_form_eV": {"r²SCAN": 0.51}}, {"hop": 8, "between_forms": ["J", "G"], "atoms_that_move_A": [["Cu", 1.22], ["Cu", 0.86]], "Cu_at_the_top": {"height_A": 1.35, "neighbours_A": {"Cu": [2.36, 2.37, 2.4, 2.43, 2.52, 2.53, 2.64, 2.75, 2.86, 2.94]}, "next_atom_beyond_those_A": 3.03, "Voronoi_volume_A3": 12.7, "Bader_charge_e": 0.02}, "top_over_its_two_ends_eV": {"r²SCAN": [0.08, 0.29]}, "top_over_the_lowest_form_eV": {"r²SCAN": 0.53}}], "lowest_route_along_[001]": {"hops_in_a_repeat": 5, "repeat_A": {"[001]": 3.58, "[1-20]": 0.0}, "highest_hop": 7, "migration_barrier_eV": {"r²SCAN": 0.51, "PBEsol": 0.53, "RPBE": 0.44}}, "lowest_route_along_[1-20]": {"hops_in_a_repeat": 7, "repeat_A": {"[001]": 1.79, "[1-20]": 4.0}, "highest_hop": 8, "migration_barrier_eV": {"r²SCAN": 0.53, "PBEsol": 0.53, "RPBE": 0.46}}}, {"defect": "Ga as an interstitial, or on a site beside an interstitial Cu atom", "searched": {"PET-MAD": {"starts": 146, "forms": 22, "paths": 165}, "r²SCAN": {"forms": 13, "paths": 12, "further_tops_looked_at": 6}}, "forms": [{"form": "A", "Ga": {"height_A": 1.12, "neighbours_A": {"Cu": [2.3, 2.45, 2.46, 2.46, 2.47, 2.51, 2.52, 2.53, 2.65, 2.66]}, "next_atom_beyond_those_A": 3.47, "Voronoi_volume_A3": 12.1, "from_the_nearest_Cu_site_A": 0.08, "Bader_charge_e": 0.22}, "Cu_atom_farthest_off_a_site": {"height_A": 0.0, "neighbours_A": {"Cu": [2.26, 2.26, 2.35, 2.35, 2.35, 2.35, 2.37, 2.53, 2.55, 2.88, 2.91]}, "next_atom_beyond_those_A": 3.54, "Voronoi_volume_A3": 10.4, "from_the_nearest_Cu_site_A": 1.96}, "Ga_to_that_A": 4.76, "host_atoms_well_off_their_sites": 1, "over_the_lowest_form_eV": {"r²SCAN": 0.0}}, {"form": "B", "Ga": {"height_A": 0.0, "neighbours_A": {"Cu": [2.61, 2.61, 2.61, 2.61, 2.63, 2.63, 2.65, 2.65, 2.67, 2.67, 2.73, 2.74]}, "next_atom_beyond_those_A": 3.49, "Voronoi_volume_A3": 13.6, "from_the_nearest_Cu_site_A": 0.11, "Bader_charge_e": 0.27}, "Cu_atom_farthest_off_a_site": {"height_A": 0.0, "neighbours_A": {"Cu": [2.26, 2.26, 2.35, 2.35, 2.35, 2.35, 2.38, 2.54, 2.56, 2.9, 2.91]}, "next_atom_beyond_those_A": 3.53, "Voronoi_volume_A3": 10.4, "from_the_nearest_Cu_site_A": 1.96}, "Ga_to_that_A": 4.26, "host_atoms_well_off_their_sites": 1, "over_the_lowest_form_eV": {"r²SCAN": 0.02}}, {"form": "C", "Ga": {"height_A": 1.12, "neighbours_A": {"Cu": [2.3, 2.45, 2.48, 2.49, 2.5, 2.5, 2.5, 2.66, 2.67, 2.67]}, "next_atom_beyond_those_A": 3.5, "Voronoi_volume_A3": 12.4, "from_the_nearest_Cu_site_A": 0.08, "Bader_charge_e": 0.23}, "Cu_atom_farthest_off_a_site": {"height_A": 0.01, "neighbours_A": {"Cu": [2.26, 2.27, 2.35, 2.35, 2.35, 2.35, 2.38, 2.55, 2.55, 2.9, 2.91]}, "next_atom_beyond_those_A": 3.53, "Voronoi_volume_A3": 10.5, "from_the_nearest_Cu_site_A": 1.96}, "Ga_to_that_A": 3.54, "host_atoms_well_off_their_sites": 1, "over_the_lowest_form_eV": {"r²SCAN": 0.03}}, {"form": "D", "Ga": {"height_A": 1.14, "neighbours_A": {"Cu": [2.35, 2.37, 2.39, 2.43, 2.45, 2.48, 2.54, 2.6, 2.72, 2.76, 2.93]}, "next_atom_beyond_those_A": 3.43, "Voronoi_volume_A3": 12.0, "from_the_nearest_Cu_site_A": 0.19, "Bader_charge_e": 0.26}, "Cu_atom_farthest_off_a_site": {"height_A": 0.0, "neighbours_A": {"Cu": [2.26, 2.27, 2.35, 2.35, 2.36, 2.39, 2.55, 2.58, 2.88, 2.92], "Ga": [2.37]}, "next_atom_beyond_those_A": 3.53, "Voronoi_volume_A3": 10.5, "from_the_nearest_Cu_site_A": 1.97}, "Ga_to_that_A": 2.37, "host_atoms_well_off_their_sites": 1, "over_the_lowest_form_eV": {"r²SCAN": 0.09}}, {"form": "E", "Ga": {"height_A": 1.14, "neighbours_A": {"Cu": [2.35, 2.37, 2.38, 2.43, 2.46, 2.49, 2.53, 2.6, 2.73, 2.77, 2.92]}, "next_atom_beyond_those_A": 3.4, "Voronoi_volume_A3": 12.0, "from_the_nearest_Cu_site_A": 0.21, "Bader_charge_e": 0.26}, "Cu_atom_farthest_off_a_site": {"height_A": 0.01, "neighbours_A": {"Cu": [2.26, 2.27, 2.35, 2.35, 2.36, 2.39, 2.55, 2.57, 2.88, 2.93], "Ga": [2.37]}, "next_atom_beyond_those_A": 3.53, "Voronoi_volume_A3": 10.5, "from_the_nearest_Cu_site_A": 1.96}, "Ga_to_that_A": 2.37, "host_atoms_well_off_their_sites": 1, "over_the_lowest_form_eV": {"r²SCAN": 0.09}}, {"form": "F", "Ga": {"height_A": 0.0, "neighbours_A": {"Cu": [2.4, 2.52, 2.52, 2.6, 2.6, 2.6, 2.6, 2.71, 2.71, 2.86, 2.87, 2.88, 2.88]}, "next_atom_beyond_those_A": 3.63, "Voronoi_volume_A3": 13.1, "from_the_nearest_Cu_site_A": 0.3, "Bader_charge_e": 0.29}, "Cu_atom_farthest_off_a_site": {"height_A": 0.0, "neighbours_A": {"Cu": [2.26, 2.26, 2.36, 2.36, 2.36, 2.36, 2.55, 2.55, 2.91, 2.92], "Ga": [2.4]}, "next_atom_beyond_those_A": 3.53, "Voronoi_volume_A3": 10.5, "from_the_nearest_Cu_site_A": 1.97}, "Ga_to_that_A": 2.4, "host_atoms_well_off_their_sites": 1, "over_the_lowest_form_eV": {"r²SCAN": 0.1}}, {"form": "G", "Ga": {"height_A": 0.0, "neighbours_A": {"Cu": [2.28, 2.28, 2.37, 2.37, 2.37, 2.37, 2.42, 2.57, 2.57, 2.93, 2.94]}, "next_atom_beyond_those_A": 3.52, "Voronoi_volume_A3": 10.7, "from_the_nearest_Cu_site_A": 1.95, "Bader_charge_e": 0.2}, "over_the_lowest_form_eV": {"r²SCAN": 0.21}}, {"form": "H", "Ga": {"height_A": 1.19, "neighbours_A": {"Cu": [2.36, 2.39, 2.4, 2.43, 2.5, 2.55, 2.56, 2.57, 2.77, 2.9]}, "next_atom_beyond_those_A": 3.09, "Voronoi_volume_A3": 12.4, "from_the_nearest_Cu_site_A": 0.47, "Bader_charge_e": 0.24}, "Cu_atom_farthest_off_a_site": {"height_A": 0.02, "neighbours_A": {"Cu": [2.26, 2.27, 2.35, 2.37, 2.38, 2.39, 2.55, 2.59], "Ga": [2.4]}, "next_atom_beyond_those_A": 2.89, "Voronoi_volume_A3": 10.7, "from_the_nearest_Cu_site_A": 1.94}, "Ga_to_that_A": 2.4, "host_atoms_well_off_their_sites": 2, "over_the_lowest_form_eV": {"r²SCAN": 0.34}}], "lowest_form_over_the_lowest_state_of_Ga_here_eV": {"r²SCAN": 0.28, "PBEsol": 0.3, "RPBE": 0.24}, "main_hops": [{"hop": 1, "between_forms": ["G", "D"], "atoms_that_move_A": [["Cu", 2.12], ["Ga", 2.07]], "Ga_at_the_top": {"height_A": 0.28, "neighbours_A": {"Cu": [2.27, 2.32, 2.39, 2.43, 2.45, 2.48, 2.52, 2.58, 2.62]}, "next_atom_beyond_those_A": 2.94, "Voronoi_volume_A3": 11.7, "Bader_charge_e": 0.25}, "top_over_its_two_ends_eV": {"r²SCAN": [0.37, 0.49]}, "top_over_the_lowest_form_eV": {"r²SCAN": 0.58}}, {"hop": 2, "between_forms": ["G", "E"], "atoms_that_move_A": [["Cu", 2.11], ["Ga", 2.08]], "Ga_at_the_top": {"height_A": 0.28, "neighbours_A": {"Cu": [2.27, 2.33, 2.39, 2.43, 2.45, 2.48, 2.53, 2.56, 2.61, 2.9]}, "next_atom_beyond_those_A": 3.24, "Voronoi_volume_A3": 11.7, "Bader_charge_e": 0.24}, "top_over_its_two_ends_eV": {"r²SCAN": [0.37, 0.49]}, "top_over_the_lowest_form_eV": {"r²SCAN": 0.58}}, {"hop": 3, "between_forms": ["H", "D"], "atoms_that_move_A": [["Cu", 2.15], ["Cu", 2.05], ["Cu", 1.09]], "Cu_at_the_top": {"height_A": 0.38, "neighbours_A": {"Cu": [2.29, 2.38, 2.46, 2.48, 2.52, 2.53, 2.59], "Ga": [2.39]}, "next_atom_beyond_those_A": 2.93, "Voronoi_volume_A3": 12.4, "Bader_charge_e": -0.05}, "top_over_its_two_ends_eV": {"r²SCAN": [0.26, 0.51]}, "top_over_the_lowest_form_eV": {"r²SCAN": 0.6}}, {"hop": 4, "between_forms": ["B", "one that isn't listed"], "atoms_that_move_A": [["Cu", 2.42], ["Cu", 2.21]], "Cu_at_the_top": {"height_A": 0.0, "neighbours_A": {"Cu": [2.25, 2.25, 2.31, 2.4, 2.4, 2.63, 2.64], "Ga": [2.62]}, "next_atom_beyond_those_A": 3.11, "Voronoi_volume_A3": 12.5, "Bader_charge_e": -0.01}, "top_over_the_lowest_form_eV": {"r²SCAN": 0.81}}, {"hop": 5, "between_forms": ["G", "one that isn't listed"], "atoms_that_move_A": [["Cu", 2.38], ["Ga", 2.19]], "Ga_at_the_top": {"height_A": 0.0, "neighbours_A": {"Cu": [2.31, 2.31, 2.35, 2.39, 2.39, 2.52, 2.52, 2.63, 2.63]}, "next_atom_beyond_those_A": 3.19, "Voronoi_volume_A3": 12.0, "Bader_charge_e": 0.29}, "top_over_the_lowest_form_eV": {"r²SCAN": 0.81}}, {"hop": 6, "between_forms": ["G", "F"], "atoms_that_move_A": [["Ga", 2.38], ["Cu", 2.16]], "Ga_at_the_top": {"height_A": 0.0, "neighbours_A": {"Cu": [2.26, 2.26, 2.38, 2.4, 2.4, 2.54, 2.67, 2.67]}, "next_atom_beyond_those_A": 3.06, "Voronoi_volume_A3": 12.6, "Bader_charge_e": 0.32}, "top_over_its_two_ends_eV": {"r²SCAN": [0.63, 0.74]}, "top_over_the_lowest_form_eV": {"r²SCAN": 0.84}}], "lowest_route_along_[001]": {"hops_in_a_repeat": 4, "repeat_A": {"[001]": 3.58, "[1-20]": 0.0}, "highest_hop": 3, "migration_barrier_eV": {"r²SCAN": 0.6, "PBEsol": 0.6, "RPBE": 0.51}}, "lowest_route_along_[1-20]": {"hops_in_a_repeat": 5, "repeat_A": {"[001]": 1.79, "[1-20]": 4.0}, "highest_hop": 6, "migration_barrier_eV": {"r²SCAN": 0.84, "PBEsol": 0.83, "RPBE": 0.69}}}], "result": {"in the perfect crystal": {"carried_in_r²SCAN_by": "Ga in place of Cu, with one Cu vacancy", "activation_energy_eV": {"r²SCAN": 1.87, "PBEsol": 1.97, "RPBE": 1.61}}, "along [001]": {"carried_in_r²SCAN_by": "Ga in place of Cu, with one Cu vacancy", "activation_energy_eV": {"r²SCAN": 0.84, "PBEsol": 0.81, "RPBE": 0.67}}, "along [1-20]": {"carried_in_r²SCAN_by": "Ga in place of Cu, with one Cu vacancy", "activation_energy_eV": {"r²SCAN": 0.86, "PBEsol": 0.81, "RPBE": 0.69}}, "segregation_energy_eV_negative_if_bound": {"r²SCAN": -0.2, "PBEsol": -0.22, "RPBE": -0.16}, "easiest_top_over_the_lowest_state_in_the_perfect_crystal_eV": {"r²SCAN": 0.64, "PBEsol": 0.59, "RPBE": 0.51}, "easiest_direction_less_the_perfect_crystal_eV": {"r²SCAN": -1.04, "PBEsol": -1.16, "RPBE": -0.94}, "agreement": "The methods agree on the sign. In r²SCAN, PBEsol and RPBE the activation energy is lower along the boundary. They span 0.22 eV, or 19% of the largest.", "with_the_segregation_energy_counted": {"about": "That difference plus the segregation energy is the change in the activation energy of the flux of Ga, while it's dilute and in equilibrium with the perfect crystal. A strongly bound one soon fills its sites, and then gains less.", "easiest_direction_less_the_perfect_crystal_eV": {"r²SCAN": -1.23, "PBEsol": -1.38, "RPBE": -1.11}, "agreement": "The methods agree on the sign. In r²SCAN, PBEsol and RPBE that flux has a lower activation energy along the boundary. They span 0.27 eV, or 20% of the largest."}, "log10_rates": {"about": "The common logarithm of (kT/h) exp(−E/kT), per second, with that activation energy as E. The prefactor is assumed, and entropies and correlation are left out, so it may be off by a few powers of ten.", "at_100_C": {"easiest direction": {"r²SCAN": 1.5, "PBEsol": 2.0, "RPBE": 3.8, "spread": 2.3}, "perfect crystal": {"r²SCAN": -12.4, "PBEsol": -13.7, "RPBE": -8.9, "spread": 4.8}}, "at_400_C": {"easiest direction": {"r²SCAN": 6.9, "PBEsol": 7.1, "RPBE": 8.1, "spread": 1.2}, "perfect crystal": {"r²SCAN": -0.9, "PBEsol": -1.6, "RPBE": 1.1, "spread": 2.7}}}}, "structures": {"of": "Ga in place of Cu, with one Cu vacancy, at the boundary, relaxed in r²SCAN", "cell_A": [[10.727, 0.0, 0.0], [3.5757, 7.9954, 0.0], [0.0, 0.0, 24.6857]], "boundary_at_z_A": 12.34, "symbols": "Cu Cu Cu Cu Cu Cu Cu Cu Cu Cu Cu Cu Cu Cu Cu Cu Cu Cu Cu Cu Cu Cu Cu Cu Cu Cu Cu Cu Cu Cu Cu Cu Cu Cu Cu Cu Cu Cu Cu Cu Cu Cu Cu Cu Cu Cu Cu Cu Cu Cu Cu Cu Cu Cu Cu Cu Cu Cu Cu Cu Cu Cu Cu Cu Cu Cu Cu Cu Cu Cu Cu Cu Cu Cu Cu Cu Cu Cu Cu Cu Cu Cu Cu Cu Cu Cu Cu Cu Cu Cu Cu Cu Cu Cu Cu Cu Cu Cu Cu Cu Cu Cu Cu Cu Cu Cu Cu Cu Cu Cu Cu Cu Cu Cu Cu Cu Cu Cu Cu Cu Cu Cu Cu Cu Cu Cu Cu Cu Cu Cu Cu Cu Cu Cu Cu Cu Cu Cu Cu Cu Cu Cu Cu Cu Cu Cu Cu Cu Cu Cu Cu Cu Cu Cu Cu Cu Cu Cu Cu Cu Cu Cu Cu Cu Cu Cu Cu Cu Cu Cu Cu Cu Cu Cu Cu Cu Cu Cu Ga", "lowest_form_A": [[-0.89, 3.9, 0.0], [0.89, 2.36, 1.13], [2.68, 0.77, 1.67], [2.68, 0.77, 23.01], [0.89, 2.36, 23.55], [2.68, 3.9, 0.0], [4.47, 2.36, 1.13], [6.26, 0.77, 1.67], [6.26, 0.77, 23.01], [4.47, 2.36, 23.55], [0.89, 7.9, 0.0], [2.68, 6.36, 1.13], [4.47, 4.77, 1.67], [4.47, 4.77, 23.01], [2.68, 6.36, 23.55], [6.26, 3.9, 0.0], [8.04, 2.36, 1.13], [9.83, 0.77, 1.67], [9.83, 0.77, 23.01], [8.04, 2.36, 23.55], [4.47, 7.9, 0.0], [6.26, 6.36, 1.13], [8.04, 4.77, 1.67], [8.04, 4.77, 23.01], [6.26, 6.36, 23.55], [8.04, 7.9, 0.0], [9.83, 6.36, 1.13], [11.62, 4.77, 1.67], [11.62, 4.77, 23.01], [9.83, 6.36, 23.55], [-0.89, 3.21, 2.57], [0.89, 1.58, 3.41], [0.89, 4.0, 4.18], [-0.89, 2.4, 5.0], [0.89, 0.8, 5.8], [0.89, 3.21, 6.61], [2.66, 1.61, 7.42], [0.9, 0.02, 8.22], [0.89, 2.42, 9.08], [2.63, 0.82, 9.87], [-0.85, 3.21, 10.77], [2.8, 0.02, 12.36], [-0.78, 3.12, 13.85], [2.64, 0.77, 14.84], [0.89, 2.37, 15.62], [0.89, -0.02, 16.46], [2.66, 1.58, 17.27], [0.89, 3.18, 18.08], [0.89, 0.78, 18.89], [-0.89, 2.39, 19.69], [0.89, 3.98, 20.51], [0.89, 1.57, 21.28], [-0.89, 3.2, 22.11], [2.68, 3.21, 2.57], [4.47, 1.58, 3.41], [4.47, 4.0, 4.17], [2.67, 2.4, 4.99], [4.46, 0.81, 5.8], [4.46, 3.21, 6.58], [6.26, 1.62, 7.4], [4.44, 0.03, 8.2], [4.44, 2.44, 8.97], [6.25, 0.8, 9.78], [2.64, 3.22, 10.77], [4.48, 1.65, 11.22], [6.24, 0.06, 12.35], [4.48, 1.61, 13.49], [2.57, 3.13, 13.85], [6.25, 0.77, 14.92], [4.44, 2.4, 15.73], [4.45, -0.01, 16.5], [6.25, 1.59, 17.3], [4.45, 3.18, 18.1], [4.46, 0.78, 18.89], [2.67, 2.38, 19.7], [4.47, 3.98, 20.51], [4.47, 1.57, 21.27], [2.68, 3.2, 22.11], [0.89, 7.21, 2.57], [2.68, 5.58, 3.41], [2.68, 8.0, 4.17], [0.89, 6.41, 4.98], [2.68, 4.8, 5.8], [2.69, 7.21, 6.57], [4.46, 5.6, 7.39], [2.66, 4.01, 8.23], [2.7, 6.45, 8.96], [4.46, 4.8, 9.8], [0.88, 7.23, 10.66], [2.7, 5.67, 11.21], [4.48, 4.08, 12.34], [2.7, 5.62, 13.48], [0.88, 7.18, 14.03], [4.45, 4.74, 14.88], [2.7, 6.42, 15.73], [2.66, 3.97, 16.44], [4.46, 5.57, 17.29], [2.69, 7.18, 18.11], [2.67, 4.78, 18.88], [0.89, 6.39, 19.7], [2.68, 7.98, 20.52], [2.68, 5.56, 21.27], [0.89, 7.2, 22.12], [6.26, 3.21, 2.57], [8.05, 1.58, 3.42], [8.05, 4.0, 4.18], [6.26, 2.4, 4.99], [8.06, 0.81, 5.81], [8.06, 3.21, 6.59], [9.86, 1.61, 7.43], [8.06, 0.03, 8.21], [8.07, 2.43, 8.97], [9.89, 0.81, 9.88], [6.25, 3.23, 10.66], [8.02, 1.64, 11.22], [9.73, 0.04, 12.36], [8.03, 1.61, 13.48], [6.25, 3.2, 14.02], [9.87, 0.77, 14.84], [8.07, 2.4, 15.73], [8.06, -0.01, 16.49], [9.86, 1.58, 17.27], [8.06, 3.18, 18.1], [8.05, 0.79, 18.88], [6.26, 2.39, 19.7], [8.05, 3.98, 20.51], [8.05, 1.57, 21.27], [6.26, 3.2, 22.11], [4.47, 7.21, 2.57], [6.26, 5.57, 3.41], [6.26, 8.0, 4.17], [4.47, 6.4, 4.98], [6.26, 4.8, 5.8], [6.25, 7.2, 6.57], [8.04, 5.61, 7.39], [6.25, 4.01, 8.2], [6.24, 6.44, 8.96], [8.05, 4.78, 9.79], [4.49, 7.28, 10.79], [6.27, 5.63, 11.22], [8.03, 4.07, 12.35], [6.26, 5.6, 13.48], [4.48, 7.26, 13.91], [8.06, 4.73, 14.89], [6.24, 6.4, 15.73], [6.25, 3.98, 16.48], [8.04, 5.58, 17.29], [6.25, 7.18, 18.11], [6.26, 4.77, 18.88], [4.47, 6.38, 19.71], [6.26, 7.98, 20.52], [6.26, 5.56, 21.27], [4.47, 7.2, 22.12], [8.05, 7.21, 2.57], [9.83, 5.58, 3.42], [9.83, 8.0, 4.17], [8.04, 6.4, 4.98], [9.84, 4.81, 5.81], [9.83, 7.22, 6.57], [11.63, 5.62, 7.39], [9.85, 4.0, 8.23], [9.83, 6.44, 8.94], [11.62, 4.82, 9.79], [8.04, 7.23, 10.63], [9.8, 5.66, 11.21], [11.62, 4.26, 12.32], [9.81, 5.6, 13.48], [8.05, 7.19, 14.06], [11.62, 4.76, 14.88], [9.83, 6.4, 15.75], [9.86, 3.96, 16.45], [11.63, 5.59, 17.29], [9.83, 7.19, 18.11], [9.84, 4.78, 18.87], [8.04, 6.38, 19.7], [9.83, 7.99, 20.52], [9.84, 5.56, 21.27], [8.05, 7.2, 22.12], [0.9, 1.68, 12.0]], "top_of_the_easiest_route_A": [[-0.89, 3.9, 0.0], [0.89, 2.36, 1.13], [2.68, 0.77, 1.67], [2.68, 0.77, 23.01], [0.89, 2.36, 23.55], [2.68, 3.9, 0.0], [4.47, 2.36, 1.13], [6.26, 0.77, 1.67], [6.26, 0.77, 23.01], [4.47, 2.36, 23.55], [0.89, 7.9, 0.0], [2.68, 6.36, 1.13], [4.47, 4.77, 1.67], [4.47, 4.77, 23.01], [2.68, 6.36, 23.55], [6.26, 3.9, 0.0], [8.04, 2.36, 1.13], [9.83, 0.77, 1.67], [9.83, 0.77, 23.01], [8.04, 2.36, 23.55], [4.47, 7.9, 0.0], [6.26, 6.36, 1.13], [8.04, 4.77, 1.67], [8.04, 4.77, 23.01], [6.26, 6.36, 23.55], [8.04, 7.9, 0.0], [9.83, 6.36, 1.13], [11.62, 4.77, 1.67], [11.62, 4.77, 23.01], [9.83, 6.36, 23.55], [-0.89, 3.19, 2.57], [0.89, 1.53, 3.41], [0.89, 3.94, 4.17], [-0.89, 2.33, 4.98], [0.88, 0.7, 5.81], [0.87, 3.08, 6.62], [2.67, 1.46, 7.39], [0.87, -0.11, 8.28], [0.95, 2.23, 9.11], [2.86, 0.59, 9.75], [2.9, 0.13, 12.37], [0.96, 1.81, 13.18], [-0.88, 3.35, 13.95], [2.65, 0.91, 14.84], [0.9, 2.53, 15.62], [0.9, 0.09, 16.43], [2.66, 1.69, 17.27], [0.9, 3.28, 18.08], [0.89, 0.86, 18.87], [-0.89, 2.45, 19.69], [0.89, 4.04, 20.5], [0.89, 1.6, 21.27], [-0.89, 3.23, 22.11], [2.68, 3.18, 2.57], [4.47, 1.54, 3.41], [4.46, 3.94, 4.16], [2.66, 2.32, 4.99], [4.47, 0.71, 5.78], [4.45, 3.1, 6.54], [6.26, 1.51, 7.35], [4.53, -0.15, 8.16], [4.48, 2.29, 8.9], [6.31, 0.66, 9.77], [2.47, 2.76, 11.19], [4.58, 1.55, 11.16], [6.26, 0.18, 12.39], [4.46, 1.79, 13.44], [2.68, 3.38, 13.99], [6.23, 0.92, 14.92], [4.44, 2.54, 15.72], [4.45, 0.1, 16.49], [6.25, 1.69, 17.3], [4.46, 3.28, 18.1], [4.46, 0.86, 18.88], [2.67, 2.45, 19.69], [4.46, 4.03, 20.52], [4.46, 1.6, 21.27], [2.68, 3.23, 22.12], [0.89, 7.19, 2.57], [2.68, 5.53, 3.4], [2.68, 7.94, 4.16], [0.9, 6.33, 4.98], [2.66, 4.71, 5.78], [2.68, 7.12, 6.58], [4.42, 5.5, 7.38], [2.65, 3.84, 8.15], [2.63, 6.3, 8.94], [4.27, 4.57, 9.8], [0.9, 6.99, 10.92], [3.47, 6.37, 11.19], [4.42, 4.17, 12.32], [2.65, 5.81, 13.31], [0.86, 7.35, 14.03], [4.45, 4.94, 14.83], [2.69, 6.54, 15.66], [2.67, 4.11, 16.46], [4.46, 5.68, 17.26], [2.69, 7.27, 18.08], [2.68, 4.86, 18.88], [0.9, 6.45, 19.69], [2.68, 8.03, 20.51], [2.68, 5.6, 21.27], [0.89, 7.22, 22.12], [6.26, 3.19, 2.57], [8.05, 1.54, 3.4], [8.06, 3.94, 4.17], [6.26, 2.34, 4.97], [8.06, 0.73, 5.78], [8.07, 3.12, 6.58], [9.84, 1.52, 7.43], [8.03, -0.1, 8.17], [8.0, 2.37, 8.93], [9.68, 0.64, 9.8], [6.18, 3.28, 10.67], [7.95, 1.67, 11.2], [9.66, 0.3, 12.43], [7.98, 1.8, 13.48], [6.22, 3.36, 14.04], [9.87, 0.93, 14.84], [8.05, 2.53, 15.74], [8.05, 0.11, 16.46], [9.85, 1.69, 17.27], [8.05, 3.28, 18.11], [8.05, 0.86, 18.87], [6.26, 2.45, 19.7], [8.05, 4.04, 20.51], [8.05, 1.6, 21.27], [6.26, 3.22, 22.12], [4.47, 7.18, 2.57], [6.26, 5.53, 3.41], [6.25, 7.94, 4.16], [4.46, 6.32, 4.97], [6.26, 4.72, 5.79], [6.25, 7.1, 6.55], [8.09, 5.47, 7.39], [6.2, 3.91, 8.17], [6.24, 6.3, 8.84], [7.92, 4.74, 9.78], [4.52, 8.55, 11.08], [5.95, 5.86, 11.11], [7.96, 4.13, 12.31], [6.3, 5.74, 13.38], [4.48, 7.37, 13.83], [8.06, 4.88, 14.86], [6.24, 6.52, 15.68], [6.24, 4.11, 16.47], [8.04, 5.68, 17.27], [6.25, 7.27, 18.09], [6.25, 4.86, 18.88], [4.46, 6.44, 19.69], [6.25, 8.03, 20.51], [6.26, 5.6, 21.27], [4.47, 7.22, 22.12], [8.05, 7.18, 2.57], [9.84, 5.54, 3.41], [9.84, 7.95, 4.16], [8.05, 6.33, 4.98], [9.86, 4.7, 5.81], [9.86, 7.1, 6.56], [11.62, 5.48, 7.4], [9.9, 3.89, 8.35], [9.89, 6.3, 8.98], [11.88, 4.62, 9.92], [8.16, 7.03, 10.78], [9.85, 5.2, 11.09], [11.69, 4.34, 12.43], [9.8, 5.8, 13.33], [8.06, 7.34, 14.07], [11.61, 4.94, 14.86], [9.83, 6.51, 15.7], [9.85, 4.09, 16.46], [11.62, 5.7, 17.27], [9.83, 7.28, 18.09], [9.84, 4.86, 18.87], [8.04, 6.45, 19.69], [9.83, 8.03, 20.51], [9.84, 5.6, 21.27], [8.04, 7.22, 22.11], [-0.52, 2.74, 11.19]]}, "run_times": ["search for forms and paths on the learned potential PET-MAD, 24 runs (107 to 181 atoms): 2 to 2,228 s each on 8 vCPUs (AMD EPYC, AMD EPYC 9755, Intel Xeon).", "search for forms and paths on the learned potential PET-MAD, 3 runs (179 to 181 atoms): 35 to 2,765 s each on 16 vCPUs (AMD EPYC, Intel Xeon).", "force constants on the learned potential PET-MAD, from which DFT's optimiser starts, 25 runs (179 to 181 atoms): 50 to 379 s each on 8 vCPUs (AMD EPYC, Intel Xeon).", "r²SCAN relaxations of forms, paths and saddles in the DFT code, 32 runs (179 to 181 atoms): 10 to 132 s each on one H100.", "r²SCAN single point, with a search for lower electronic states, in the DFT code, 38 runs (107 to 181 atoms): 34 to 72 s each on one H100.", "PBEsol stresses of the perfect crystal, for its lattice, in the DFT code (1 atoms): 4 s on 16 vCPUs (AMD EPYC).", "PBEsol single point, with a search for lower electronic states, in the DFT code, 12 runs (179 to 181 atoms): 28 to 37 s each on one H100.", "RPBE stresses of the perfect crystal, for its lattice, in the DFT code (1 atoms): 5 s on 16 vCPUs (AMD EPYC).", "RPBE single point, with a search for lower electronic states, in the DFT code, 12 runs (179 to 181 atoms): 29 to 38 s each on one H100.", "r²SCAN single point, with a search for lower electronic states, in the DFT code, 2 runs (108 to 180 atoms): 371 to 819 s each on 16 vCPUs (AMD EPYC).", "PBEsol single point, with a search for lower electronic states, in the DFT code (180 atoms): 609 s on 16 vCPUs (AMD EPYC).", "RPBE single point, with a search for lower electronic states, in the DFT code (180 atoms): 500 s on 16 vCPUs (AMD EPYC).", "r²SCAN relaxations of forms, paths and saddles in the DFT code, 7 runs (107 to 108 atoms): 175 to 398 s each on 8 vCPUs (AMD EPYC 9755).", "PBEsol single point, with a search for lower electronic states, in the DFT code, 4 runs (107 to 108 atoms): 311 to 682 s each on 8 vCPUs (AMD EPYC, AMD EPYC 9755).", "RPBE single point, with a search for lower electronic states, in the DFT code, 4 runs (107 to 108 atoms): 339 to 788 s each on 8 vCPUs (AMD EPYC, AMD EPYC 9755)."]}